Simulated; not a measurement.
{"material": "Pnnm FeP₂(010) on P2₁/m TiS₃(001)", "family": "junctions of semiconductors and insulators", "design": {"substrate": "TiS3", "film": "FeP2", "fit": 1}, "method": "One abrupt interface between two stoichiometric slabs in vacuum, at 0 K, with the film strained to the substrate. Indices are on the axes of each space group's standard setting. Each crystal was relaxed beforehand in r²SCAN+rVV10 in VASP. The learned potential PET-MAD ranked its faces and endings, and with D3 chose the arrangement, and but for magnetic metals and some other magnets set the film's thinning and inner displacements and each slab's far face, which DFT holds as they are. r²SCAN+rVV10 in our DFT code (PAW, 480 eV, dipole correction) relaxed up to 6 Å on each side of the interface, and the same atoms of each slab alone, for up to three pairs of endings. The values are those of the pair with the highest work of separation less the cost of its two cuts, which is the potential's less what the bare slabs gain in DFT. Band edges are those of the unstrained bulk crystals in HSE06, plus any spin–orbit shift from r²SCAN in VASP, lined up by the atoms' potentials in each slab's middle, and followed to the interface along any field there.", "check_against_measurements": {"summary": "The valence offsets were compared with published measurements on 103 pairs, whatever face was measured, and the conduction offsets on 40, many of them derived from measured gaps. They were 0.91 and 0.93 eV off (root mean square). Half of the valence offsets were within 0.38 eV, but 19 missed by over 1 eV, and the worst by 3.9 eV. Sorted afterwards, those with a face that is said to be made neutral by a partly filled plane, or with a warning of a field, did no better than predicting no change, and those with a gap of over 6 eV were about 1.2 eV off. The work and the dipole are unchecked. About a fifth of the library was added after this comparison: most of its magnets, ordered alloys and semimetals, every crystal of over 24 atoms, and those with Pr, Nd or a noble gas.", "properties": {"valence offset": {"bar": "missed, with a mean error in a change of 0.92 eV, against a bar of 0.35 and 1.76 for predicting no change", "least_change_taken_as_resolved": "0.95 eV"}, "conduction offset": {"bar": "missed, with a mean error in a change of 0.70 eV, against a bar of 0.35 and 1.42 for predicting no change", "least_change_taken_as_resolved": "0.95 eV"}}}, "warnings": ["Nothing tests how far the two crystals would react in time, or whether this interface could be grown. Other faces, endings or oxygen contents can give very different values."], "caution": "Some of these results are doubtful; see the notes after them.", "substrate": {"formula": "TiS3", "space_group": "P2_1/m", "lattice_lengths_A": [4.988, 3.403, 8.81], "face": "(001)", "cells_in_the_ending": 1, "outer_planes_before_relaxing": "S₂, Ti at 1.5 Å, S at 2.4 Å", "on_the_relaxed_bare_face": "each element's outermost atom lies at a depth of 0.0 Å for S and 1.5 Å for Ti", "hse06_gap_eV": 1.09, "r2scan_rvv10_gap_without_spin_orbit_coupling_eV": 0.49, "spin_orbit_coupling_included": false, "bare_ionisation_energy_eV": 5.85, "bare_electron_affinity_eV": 4.76}, "film": {"formula": "FeP2", "space_group": "Pnnm", "lattice_lengths_A": [4.918, 5.621, 2.711], "face": "(010)", "cells_in_the_ending": 1, "outer_planes_before_relaxing": "P, Fe at 0.7 Å, P at 1.5 Å, P at 2.8 Å", "on_the_relaxed_bare_face": "each element's outermost atom lies at a depth of 0.0 Å for P and 0.9 Å for Fe", "note": "The lattice lengths are the unstrained crystal's, and the bare levels the strained film's.", "hse06_gap_eV": 1.61, "r2scan_rvv10_gap_without_spin_orbit_coupling_eV": 0.68, "spin_orbit_coupling_included": false, "bare_ionisation_energy_eV": 6.5, "bare_electron_affinity_eV": 4.89}, "fit": "5 cells of FeP₂(010) on 4 of TiS₃(001), with [100] along [100], in 67.9 Å² and 216 atoms; the film is strained by +1.4% and +0.4% in the plane and −0.2% along its normal", "values": {"valence_offset_eV": -0.46, "conduction_offset_eV": 0.07, "work_of_separation_J_per_m2": 0.27, "shortest_distance_across_A": 2.18, "interface_dipole_eV": 0.19, "alignment": "between types I and II, as the two conduction edges are nearly level"}, "standard_errors": {}, "definitions": {"valence_offset_eV": "The film's valence edge less the substrate's.", "conduction_offset_eV": "The film's conduction edge less the substrate's.", "work_of_separation_J_per_m2": "The energy to part the interface into two relaxed slabs, with the film still strained.", "shortest_distance_across_A": "The shortest distance between an atom of the substrate and one of the film.", "interface_dipole_eV": "How far joining raises the film's levels against the substrate's, from where a common vacuum level puts them."}, "search": ["the learned potential PET-MAD, with D3's dispersion, relaxed 32 placings, and has a work of separation of 0.61 J/m² for this one", "TiS₃ ends, before relaxing and in one cell of its face, in S₂, Ti at 1.5 Å, S at 2.4 Å", "FeP₂ ends, before relaxing and in one cell of its face, in P, Fe at 0.7 Å, P at 1.5 Å, P at 2.8 Å"], "other_endings": [], "bonding": "shortest distance across 2.18 Å (P–S, the film's atom first); contacts within 1.17 times their covalent radii and 0.7 Å of both atoms' shortest: P–S 2.9 per nm² at 2.18 Å, Fe–S 2.9 per nm² at 2.49 Å", "structure": {"cell_A": [[0.0, 4.988, 0.0], [-13.611, 0.0, 0.0], [0.0, 0.0, 60.48]], "symbols": "S S Ti S S Ti S S S S Ti S S Ti S S S S Ti S S Ti S S S S Ti S S Ti S S S S Ti S S Ti S S S S Ti S S Ti S S S S Ti S S Ti S S S S Ti S S Ti S S S S Ti S S Ti S S S S Ti S S Ti S S S S Ti S S Ti S S S S Ti S S Ti S S P Fe P P Fe P P Fe P P Fe P P Fe P P Fe P P Fe P P Fe P P Fe P P Fe P P Fe P P Fe P P Fe P P Fe P P Fe P P Fe P P Fe P P Fe P P Fe P P Fe P P Fe P P Fe P P Fe P P Fe P P Fe P P Fe P P Fe P P Fe P P Fe P P Fe P P Fe P P Fe P P Fe P P Fe P P Fe P P Fe P P Fe P P Fe P P Fe P P Fe P", "substrate_atoms": 96, "positions_from_the_learned_potential_A": [[-9.35, 4.88, 7.28], [-9.36, 1.92, 7.29], [-7.66, 0.9, 8.78], [-7.66, 3.4, 9.68], [-9.36, 0.9, 10.55], [-9.36, 3.39, 11.44], [-7.66, 2.37, 12.93], [-7.66, 4.4, 12.96], [-9.36, 1.03, 15.99], [-9.36, 3.06, 16.02], [-7.66, 2.03, 17.51], [-7.66, 4.53, 18.41], [-9.36, 2.03, 19.28], [-9.36, 4.53, 20.18], [-7.66, 3.51, 21.67], [-7.66, 0.55, 21.7], [-9.36, 2.17, 24.73], [-9.36, 4.2, 24.76], [-7.66, 3.17, 26.25], [-7.67, 0.63, 27.13], [-9.35, 3.16, 28.01], [-9.41, 0.61, 28.87], [-7.57, 4.75, 30.58], [-7.79, 1.76, 30.24], [-5.95, 4.88, 7.28], [-5.96, 1.92, 7.29], [-4.25, 0.9, 8.78], [-4.25, 3.4, 9.68], [-5.95, 0.9, 10.55], [-5.96, 3.39, 11.44], [-4.25, 2.37, 12.93], [-4.25, 4.4, 12.96], [-5.96, 1.03, 15.99], [-5.96, 3.06, 16.02], [-4.25, 2.03, 17.51], [-4.25, 4.53, 18.41], [-5.96, 2.03, 19.28], [-5.96, 4.53, 20.18], [-4.25, 3.51, 21.67], [-4.25, 0.55, 21.7], [-5.96, 2.17, 24.73], [-5.96, 4.2, 24.76], [-4.25, 3.17, 26.25], [-4.23, 0.63, 27.14], [-5.95, 3.15, 28.04], [-5.95, 0.65, 28.85], [-4.35, 4.75, 30.59], [-4.11, 1.76, 30.24], [-2.55, 4.88, 7.28], [-2.56, 1.92, 7.29], [-0.85, 0.9, 8.78], [-0.85, 3.4, 9.68], [-2.55, 0.9, 10.55], [-2.55, 3.39, 11.44], [-0.85, 2.37, 12.93], [-0.85, 4.4, 12.96], [-2.55, 1.03, 15.99], [-2.55, 3.06, 16.02], [-0.85, 2.03, 17.51], [-0.85, 4.53, 18.41], [-2.55, 2.03, 19.28], [-2.55, 4.53, 20.18], [-0.85, 3.51, 21.67], [-0.85, 0.55, 21.7], [-2.55, 2.17, 24.73], [-2.55, 4.2, 24.76], [-0.85, 3.17, 26.25], [-0.8, 0.68, 27.16], [-2.55, 3.16, 28.01], [-2.48, 0.62, 28.87], [-0.93, 4.56, 30.47], [-0.79, 1.99, 30.32], [-12.76, 4.88, 7.28], [-12.77, 1.92, 7.29], [-11.06, 0.9, 8.78], [-11.06, 3.4, 9.68], [-12.76, 0.9, 10.55], [-12.76, 3.39, 11.44], [-11.06, 2.37, 12.93], [-11.06, 4.4, 12.96], [-12.76, 1.03, 15.99], [-12.76, 3.06, 16.02], [-11.06, 2.03, 17.51], [-11.06, 4.53, 18.41], [-12.76, 2.03, 19.28], [-12.76, 4.53, 20.18], [-11.06, 3.51, 21.67], [-11.06, 0.55, 21.7], [-12.76, 2.17, 24.73], [-12.76, 4.2, 24.76], [-11.06, 3.17, 26.25], [-11.1, 0.68, 27.16], [-12.76, 3.19, 28.02], [-12.75, 0.68, 29.01], [-10.97, 4.56, 30.47], [-11.11, 1.99, 30.32], [-7.33, 0.0, 53.2], [-8.69, 1.57, 52.4], [-7.33, 3.23, 51.81], [-8.69, 0.79, 50.42], [-7.33, 4.15, 49.72], [-8.69, 2.53, 49.0], [-7.33, 0.02, 47.67], [-8.69, 1.66, 46.94], [-7.33, 3.29, 46.21], [-8.69, 0.8, 44.86], [-7.33, 4.15, 44.13], [-8.69, 2.51, 43.41], [-7.33, 0.02, 42.06], [-8.69, 1.66, 41.33], [-7.33, 3.29, 40.6], [-8.69, 0.8, 39.25], [-7.33, 4.15, 38.52], [-8.69, 2.51, 37.8], [-7.32, 0.03, 36.46], [-8.69, 1.66, 35.72], [-7.32, 3.32, 35.03], [-8.7, 0.74, 33.68], [-7.35, 4.14, 32.95], [-8.66, 2.51, 32.4], [-10.05, 0.0, 53.2], [-11.41, 1.57, 52.4], [-10.05, 3.23, 51.81], [-11.41, 0.79, 50.42], [-10.05, 4.15, 49.72], [-11.41, 2.53, 49.0], [-10.05, 0.02, 47.67], [-11.41, 1.66, 46.94], [-10.05, 3.29, 46.21], [-11.41, 0.8, 44.86], [-10.05, 4.15, 44.13], [-11.41, 2.51, 43.41], [-10.05, 0.02, 42.06], [-11.41, 1.66, 41.33], [-10.05, 3.29, 40.6], [-11.41, 0.8, 39.25], [-10.05, 4.15, 38.52], [-11.41, 2.51, 37.8], [-10.04, 0.03, 36.47], [-11.41, 1.64, 35.74], [-10.04, 3.3, 35.03], [-11.42, 0.69, 33.73], [-10.1, 4.07, 32.97], [-11.43, 2.44, 32.44], [-12.77, 0.0, 53.2], [-0.52, 1.57, 52.4], [-12.77, 3.23, 51.81], [-0.52, 0.79, 50.42], [-12.77, 4.15, 49.72], [-0.52, 2.53, 49.0], [-12.77, 0.02, 47.67], [-0.52, 1.66, 46.94], [-12.77, 3.29, 46.21], [-0.52, 0.8, 44.86], [-12.77, 4.15, 44.13], [-0.52, 2.51, 43.41], [-12.77, 0.02, 42.06], [-0.52, 1.66, 41.33], [-12.77, 3.29, 40.6], [-0.52, 0.8, 39.25], [-12.77, 4.15, 38.52], [-0.52, 2.51, 37.8], [-12.77, 0.03, 36.49], [-0.53, 1.64, 35.74], [-12.77, 3.28, 35.07], [-0.51, 0.68, 33.73], [-12.77, 4.04, 33.06], [-0.5, 2.43, 32.44], [-1.88, 0.0, 53.2], [-3.25, 1.57, 52.4], [-1.88, 3.23, 51.81], [-3.25, 0.79, 50.42], [-1.88, 4.15, 49.72], [-3.24, 2.53, 49.0], [-1.88, 0.02, 47.67], [-3.24, 1.66, 46.94], [-1.88, 3.29, 46.21], [-3.24, 0.8, 44.86], [-1.88, 4.15, 44.13], [-3.24, 2.51, 43.41], [-1.88, 0.02, 42.06], [-3.24, 1.66, 41.33], [-1.88, 3.29, 40.6], [-3.24, 0.8, 39.25], [-1.88, 4.15, 38.52], [-3.24, 2.51, 37.8], [-1.89, 0.02, 36.47], [-3.25, 1.66, 35.72], [-1.89, 3.29, 35.03], [-3.24, 0.74, 33.68], [-1.83, 4.06, 32.97], [-3.27, 2.5, 32.41], [-4.61, 0.0, 53.2], [-5.97, 1.57, 52.4], [-4.61, 3.23, 51.81], [-5.97, 0.79, 50.42], [-4.61, 4.15, 49.72], [-5.97, 2.53, 49.0], [-4.61, 0.02, 47.67], [-5.97, 1.66, 46.94], [-4.61, 3.29, 46.21], [-5.97, 0.8, 44.86], [-4.61, 4.15, 44.13], [-5.97, 2.51, 43.41], [-4.61, 0.02, 42.06], [-5.97, 1.66, 41.33], [-4.61, 3.29, 40.6], [-5.97, 0.8, 39.25], [-4.61, 4.15, 38.52], [-5.97, 2.51, 37.8], [-4.61, 0.03, 36.46], [-5.97, 1.67, 35.72], [-4.61, 3.32, 35.03], [-5.97, 0.8, 33.68], [-4.59, 4.13, 32.95], [-5.97, 2.51, 32.31]], "relaxed_positions_A": [[-9.35, 4.88, 7.28], [-9.36, 1.92, 7.29], [-7.66, 0.9, 8.78], [-7.66, 3.4, 9.68], [-9.36, 0.9, 10.55], [-9.36, 3.39, 11.44], [-7.66, 2.37, 12.93], [-7.66, 4.4, 12.96], [-9.36, 1.03, 15.99], [-9.36, 3.06, 16.02], [-7.66, 2.03, 17.51], [-7.66, 4.53, 18.41], [-9.36, 2.03, 19.28], [-9.36, 4.53, 20.18], [-7.66, 3.51, 21.67], [-7.66, 0.55, 21.7], [-9.36, 2.17, 24.73], [-9.36, 4.2, 24.76], [-7.66, 3.17, 26.25], [-7.7, 0.62, 27.11], [-9.36, 3.17, 28.02], [-9.41, 0.65, 28.92], [-7.6, 4.73, 30.61], [-7.6, 1.73, 30.1], [-5.95, 4.88, 7.28], [-5.96, 1.92, 7.29], [-4.25, 0.9, 8.78], [-4.25, 3.4, 9.68], [-5.95, 0.9, 10.55], [-5.96, 3.39, 11.44], [-4.25, 2.37, 12.93], [-4.25, 4.4, 12.96], [-5.96, 1.03, 15.99], [-5.96, 3.06, 16.02], [-4.25, 2.03, 17.51], [-4.25, 4.53, 18.41], [-5.96, 2.03, 19.28], [-5.96, 4.53, 20.18], [-4.25, 3.51, 21.67], [-4.25, 0.55, 21.7], [-5.96, 2.17, 24.73], [-5.96, 4.2, 24.76], [-4.25, 3.17, 26.25], [-4.21, 0.62, 27.12], [-5.96, 3.12, 27.99], [-5.96, 0.54, 28.8], [-4.31, 4.73, 30.61], [-4.31, 1.73, 30.1], [-2.55, 4.88, 7.28], [-2.56, 1.92, 7.29], [-0.85, 0.9, 8.78], [-0.85, 3.4, 9.68], [-2.55, 0.9, 10.55], [-2.55, 3.39, 11.44], [-0.85, 2.37, 12.93], [-0.85, 4.4, 12.96], [-2.55, 1.03, 15.99], [-2.55, 3.06, 16.02], [-0.85, 2.03, 17.51], [-0.85, 4.53, 18.41], [-2.55, 2.03, 19.28], [-2.55, 4.53, 20.18], [-0.85, 3.51, 21.67], [-0.85, 0.55, 21.7], [-2.55, 2.17, 24.73], [-2.55, 4.2, 24.76], [-0.85, 3.17, 26.25], [-0.82, 0.7, 27.19], [-2.55, 3.17, 28.02], [-2.5, 0.65, 28.92], [-0.9, 4.61, 30.5], [-0.82, 2.07, 30.35], [-12.76, 4.88, 7.28], [-12.77, 1.92, 7.29], [-11.06, 0.9, 8.78], [-11.06, 3.4, 9.68], [-12.76, 0.9, 10.55], [-12.76, 3.39, 11.44], [-11.06, 2.37, 12.93], [-11.06, 4.4, 12.96], [-12.76, 1.03, 15.99], [-12.76, 3.06, 16.02], [-11.06, 2.03, 17.51], [-11.06, 4.53, 18.41], [-12.76, 2.03, 19.28], [-12.76, 4.53, 20.18], [-11.06, 3.51, 21.67], [-11.06, 0.55, 21.7], [-12.76, 2.17, 24.73], [-12.76, 4.2, 24.76], [-11.06, 3.17, 26.25], [-11.09, 0.7, 27.19], [-12.76, 3.21, 28.03], [-12.76, 0.72, 29.06], [-11.02, 4.61, 30.5], [-11.09, 2.07, 30.35], [-7.32, 0.03, 53.29], [-8.69, 1.59, 52.5], [-7.32, 3.25, 51.9], [-8.69, 0.81, 50.51], [-7.32, 4.17, 49.82], [-8.68, 2.55, 49.09], [-7.32, 0.04, 47.76], [-8.68, 1.68, 47.03], [-7.32, 3.32, 46.3], [-8.68, 0.82, 44.96], [-7.32, 4.17, 44.23], [-8.68, 2.53, 43.5], [-7.32, 0.04, 42.15], [-8.68, 1.68, 41.42], [-7.32, 3.32, 40.7], [-8.68, 0.82, 39.35], [-7.32, 4.17, 38.62], [-8.68, 2.53, 37.89], [-7.32, 0.05, 36.54], [-8.68, 1.68, 35.82], [-7.32, 3.33, 35.07], [-8.7, 0.82, 33.75], [-7.37, 4.16, 33.02], [-8.76, 2.55, 32.38], [-10.05, 0.03, 53.29], [-11.41, 1.59, 52.5], [-10.05, 3.25, 51.9], [-11.41, 0.81, 50.51], [-10.05, 4.17, 49.82], [-11.41, 2.55, 49.09], [-10.05, 0.04, 47.76], [-11.41, 1.68, 47.03], [-10.05, 3.32, 46.3], [-11.41, 0.82, 44.96], [-10.05, 4.17, 44.23], [-11.41, 2.53, 43.5], [-10.05, 0.04, 42.15], [-11.41, 1.68, 41.42], [-10.05, 3.32, 40.7], [-11.41, 0.82, 39.35], [-10.05, 4.17, 38.62], [-11.41, 2.53, 37.89], [-10.03, 0.06, 36.57], [-11.41, 1.69, 35.81], [-10.03, 3.33, 35.12], [-11.42, 0.75, 33.79], [-10.12, 4.14, 33.1], [-11.38, 2.49, 32.47], [-12.77, 0.03, 53.29], [-0.52, 1.59, 52.5], [-12.77, 3.25, 51.9], [-0.52, 0.81, 50.51], [-12.77, 4.17, 49.82], [-0.52, 2.55, 49.09], [-12.77, 0.04, 47.76], [-0.52, 1.68, 47.03], [-12.77, 3.32, 46.3], [-0.52, 0.82, 44.96], [-12.77, 4.17, 44.23], [-0.52, 2.53, 43.5], [-12.77, 0.04, 42.15], [-0.52, 1.68, 41.42], [-12.77, 3.32, 40.7], [-0.52, 0.82, 39.35], [-12.77, 4.17, 38.62], [-0.52, 2.53, 37.89], [-12.77, 0.06, 36.56], [-0.52, 1.69, 35.81], [-12.77, 3.31, 35.12], [-0.51, 0.75, 33.79], [-12.77, 4.07, 33.08], [-0.55, 2.49, 32.47], [-1.88, 0.03, 53.29], [-3.24, 1.59, 52.5], [-1.88, 3.25, 51.9], [-3.24, 0.81, 50.51], [-1.88, 4.17, 49.82], [-3.24, 2.55, 49.09], [-1.88, 0.04, 47.76], [-3.24, 1.68, 47.03], [-1.88, 3.32, 46.3], [-3.24, 0.82, 44.96], [-1.88, 4.17, 44.23], [-3.24, 2.53, 43.5], [-1.88, 0.04, 42.15], [-3.24, 1.68, 41.42], [-1.88, 3.32, 40.7], [-3.24, 0.82, 39.35], [-1.88, 4.17, 38.62], [-3.24, 2.53, 37.89], [-1.89, 0.06, 36.57], [-3.24, 1.68, 35.82], [-1.89, 3.33, 35.12], [-3.23, 0.82, 33.75], [-1.8, 4.14, 33.1], [-3.16, 2.55, 32.38], [-4.6, 0.03, 53.29], [-5.96, 1.59, 52.5], [-4.6, 3.25, 51.9], [-5.96, 0.81, 50.51], [-4.6, 4.17, 49.82], [-5.96, 2.55, 49.09], [-4.6, 0.04, 47.76], [-5.96, 1.68, 47.03], [-4.6, 3.32, 46.3], [-5.96, 0.82, 44.96], [-4.6, 4.17, 44.23], [-5.96, 2.53, 43.5], [-4.6, 0.04, 42.15], [-5.96, 1.68, 41.42], [-4.6, 3.32, 40.7], [-5.96, 0.82, 39.35], [-4.6, 4.17, 38.62], [-5.96, 2.53, 37.89], [-4.61, 0.05, 36.54], [-5.96, 1.69, 35.8], [-4.61, 3.33, 35.07], [-5.96, 0.83, 33.7], [-4.55, 4.16, 33.02], [-5.96, 2.57, 32.32]], "largest_force_eV_per_A": 0.049}, "notes_on_the_results": {"warnings": ["Alone, the slab of FeP₂ has states deep in its gap, as a face that isn't fully reconstructed does. Its bare levels, the dipole and the work may therefore be far from a real surface's, and so may the line-up where the crystals hardly bond.", "The joined cell has next to no gap in r²SCAN, so the offsets depend on how the states there are filled."]}, "run_times": ["structure search with the learned potential PET-MAD and D3 (216 atoms): 308 s on 16 vCPUs (AMD EPYC).", "r²SCAN+rVV10 potentials and edges of a bulk crystal in our DFT code, 2 runs (6 to 8 atoms): 4 to 7 s each on 16 vCPUs (AMD EPYC).", "HSE06 band edges of a bulk crystal in our DFT code, 2 runs (6 to 8 atoms): 6 s each on 16 vCPUs (AMD EPYC).", "r²SCAN+rVV10 relaxation of a slab in our DFT code, 3 runs (96 to 216 atoms): 153 to 1,604 s each on 16 vCPUs (Intel Xeon).", "r²SCAN+rVV10 single point of a slab in our DFT code, 3 runs (96 to 216 atoms): 56 to 540 s each on 16 vCPUs (Intel Xeon)."]}